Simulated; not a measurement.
{"formula": "PtAuF6", "space_group": "P-1", "property": "effective masses", "method": {"name": "r²SCAN without spin–orbit coupling or phonons, as the bare bands' conductivity masses, averaged over each edge's carriers at 300 K", "program": "The DFT code and BoltzTraP2 26.3.1", "known_error": "We have no test on magnets or on bands as narrow as its electrons' and holes', whose masses depend strongly on the functional, and whose real carriers often hop as small polarons."}, "notes": ["A carrier's mass is the harmonic mean over directions.", "The distance to the next band is the least at one k-point, among the states within 0.1 eV of the edge.", "A density-of-states mass is that of one band with both spins which would hold as many carriers.", "Spin–orbit coupling on its heavy atoms can change the masses markedly.", "The moments are held in their order, which a real crystal may have lost at 300 K. Another order, even of nearly the same energy, can halve or double a heavy mass.", "Coordinates of k are in the reciprocal axes of the conventional cell.", "The remaining notes are on the crystal's structure and ground state.", "r²SCAN can choose the wrong magnetic order, or give one to a crystal that really has none."], "caution": "Some of these results are doubtful; see the notes after them.", "structure": {"cell": {"a": 5.011, "b": 5.07, "c": 10.28, "alpha": 79.25, "beta": 79.75, "gamma": 61.1}, "sites": [["Pt", "2i", 0.163, 0.3064, 0.2494], ["Au", "1a", 0, 0, 0], ["Au", "1h", 0.5, 0.5, 0.5], ["F", "2i", 0.1183, 0.6509, 0.8711], ["F", "2i", 0.105, 0.9856, 0.358], ["F", "2i", 0.1724, 0.4081, 0.6345], ["F", "2i", 0.2374, 0.6353, 0.1404], ["F", "2i", 0.4581, 0.2441, 0.3679], ["F", "2i", 0.5139, 0.9655, 0.8637]], "relaxed_in": "r²SCAN", "starting_structure": "a guess, made by putting other elements into another crystal's structure, and relaxing or resizing it with learned potentials"}, "values": {"electron_mass_mₑ": 13, "electron_masses_by_direction_mₑ": {"at 12° from [111]": 8.6, "at 17° from the normal to the ac plane": 13, "at 11° from [11−1]": 32}, "electron_density_of_states_mass_mₑ": 8.7, "effective_density_of_conduction_states_at_300_K_per_cm3": 6.4e+20, "conduction_bottom_at": "zone-boundary point k = (0, 0.5, 0.5)", "distance_to_the_next_conduction_band_of_its_spin_eV": 0.0, "distance_to_the_conduction_bottom_of_the_other_spin_eV": 1.21, "hole_mass_mₑ": 8.5, "hole_masses_by_direction_mₑ": {"at 17° from [111]": 6.8, "at 26° from [01−1]": 8.0, "at 25° from the normal to the bc plane": 12}, "hole_density_of_states_mass_mₑ": 8.0, "effective_density_of_valence_states_at_300_K_per_cm3": 5.7e+20, "valence_top_at": "Γ", "distance_to_the_next_valence_band_of_its_spin_eV": 0.0, "distance_to_the_valence_top_of_the_other_spin_eV": 0.15}, "ground_state": {"method": "r²SCAN", "program": "dft", "energy_above_hull_meV_per_atom": 0, "magnetic_order": "ferromagnetic", "kind_of_order_is_decided_in_this_method": false}, "notes_on_the_results": {"notes": ["HSE06 puts the conduction bottom near k = (−0.29, 0.17, 0.07), so the electrons' masses may differ from these.", "HSE06 puts the valence top near k = (0.19, 0.15, −0.41), so the holes' masses may differ from these.", "The gap of these bands, 0.97 eV, is well under HSE06's, 2.47, so their edges may be other states than the real ones, or have other shapes.", "The remaining notes are on the crystal's structure and ground state.", "The magnetic order is undecided, since the lowest states are too close to rank with confidence.", "The gap depends on the order: in r²SCAN and on the same k-points, another state, with opposed spins and no net moment, has a gap that is 0.06 eV wider.", "Without a U, the gap in r²SCAN of a compound with moments on an open d shell can be several times too narrow."]}, "run_times": {"this_property": ["r²SCAN single point with band energies, 5 runs (16 atoms, 192 k-points, spin-polarised): from 35 s (bands at 204 k-points) to 43 s (bands at 320 k-points) on 16 vCPUs (AMD EPYC), summing to 3.2 min.", "BoltzTraP2, band interpolation and Boltzmann transport (16 atoms, 9 bands, 591 irreducible k-points): 17 s on 4 vCPUs (AMD EPYC).", "Together these used 53 vCPU-minutes."]}}